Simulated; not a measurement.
{"material": "P6₃/mmc Tc(10-11) on Pm-3m LaAlO₃(110)", "family": "metals on semiconductors and insulators", "design": {"substrate": "LaAlO3 Pm-3m", "film": "Tc", "fit": 1}, "method": "One abrupt interface between two stoichiometric slabs in vacuum, at 0 K, with the film strained to the substrate. Indices are on the axes of each space group's standard setting. Each crystal was relaxed beforehand in r²SCAN+rVV10 in VASP. The learned potential PET-MAD ranked its faces and endings, and with D3 chose the arrangement, and but for magnetic metals and some other magnets set the film's thinning and inner displacements and each slab's far face, which DFT holds as they are. r²SCAN+rVV10 in our DFT code (PAW, 480 eV, dipole correction) relaxed up to 6 Å on each side of the interface, and the same atoms of each slab alone, for up to three pairs of endings. The values are those of the pair with the highest work of separation less the cost of its two cuts, which is the potential's less what the bare slabs gain in DFT. Band edges are those of the unstrained bulk crystals in HSE06, plus any spin–orbit shift from r²SCAN in VASP, lined up by the atoms' potentials in each slab's middle, and followed to the interface along any field there.", "check_against_measurements": {"summary": "The barriers were compared with published measurements on 249 pairs, whatever face was measured and with a pair's two barriers related by its measured gap, and were 0.45 eV off for electrons and 0.53 for holes (root mean square), with the largest misses on wide gaps. Their differences between two substrates under one metal beat predicting none, though for electrons only narrowly without the gaps of over 5 eV, but those between two metals on one substrate didn't: they were 0.44 eV off against 0.38, though 70% of those measured at 0.2 eV or more had the right sign. The works were compared with those of 62 pairs, mostly from liquid drops on ceramics or glass and then raised by 28% (the median by which the solid metals' calculated surface energies exceed their liquids' measured surface tensions), and were 0.76 J/m² too high on average, most of all on nitrides, SiC and diamond, and their differences were worse than predicting none (1.04 against 0.54 J/m²). The dipole is unchecked. Where two metals' barriers were calculated to differ by 0.65 eV or more, the measured difference was typically a third of that, so a ranking of metals is the calculation's, and may not hold in real contacts. The 25 electron barriers that were calculated at 0.6 eV or less, with 1.5 eV or more for holes, were 0.5 eV too low on average. About a fifth of the library was added after this comparison: most of its magnets, ordered alloys and semimetals, every crystal of over 24 atoms, and those with Pr, Nd or a noble gas. Eleven electron barriers with those metals, seven of them Cr's, were then 0.77 eV off, or 0.43 without Cr on BN, which was 2.2 eV too low. Three more were stopped unfinished.", "properties": {"electron barrier": {"bar": "missed, with an error in a change of substrate of 0.63 eV, against a bar of 0.40 and 1.31 for predicting no change", "least_change_taken_as_resolved": "0.65 eV"}, "hole barrier": {"bar": "missed, with an error in a change of substrate of 0.80 eV, against a bar of 0.40 and 1.71 for predicting no change", "least_change_taken_as_resolved": "0.8 eV"}}, "failed": {"a barrier's change between two metals on one substrate": "an error of 0.44 eV, against a bar of 0.40 and 0.38 for predicting no change", "work of separation": "an error in a change of 1.04 J/m², against a bar of 0.45 and 0.54 for predicting no change"}}, "known_limit": "Against measurements of liquid metals on crystals with a gap, this method's works of separation did worse than predicting no change. They are those of ideal, clean faces, and can be many times the measured ones, above all on diamond, SiC and nitrides.", "warnings": ["Nothing tests how far the two crystals would react in time, or whether this interface could be grown. Other faces, endings or oxygen contents can give very different values."], "caution": "Some of these results are doubtful; see the notes after them.", "substrate": {"formula": "LaAlO3", "space_group": "Pm-3m", "lattice_lengths_A": [3.775, 3.775, 3.775], "face": "(110)", "cells_in_the_ending": 1, "outer_planes_before_relaxing": "O, LaAlO at 1.3 Å, O₂ at 2.7 Å (the cut goes through a plane of O₂, and leaves it partly filled, with O)", "on_the_relaxed_bare_face": "each element's outermost atom lies at a depth of 0.0 Å for O, 0.9 Å for La and 1.1 Å for Al", "hse06_gap_eV": 4.87, "r2scan_rvv10_gap_without_spin_orbit_coupling_eV": 4.0, "spin_orbit_coupling_included": true, "bare_ionisation_energy_eV": 7.39, "bare_electron_affinity_eV": 2.52}, "film": {"formula": "Tc", "space_group": "P6_3/mmc", "lattice_lengths_A": [2.733, 2.733, 4.377], "face": "(10-11)", "cells_in_the_ending": 1, "outer_planes_before_relaxing": "Tc, Tc at 0.3 Å, Tc at 2.1 Å, Tc at 2.4 Å", "note": "The lattice lengths are the unstrained crystal's, and the bare levels the strained film's.", "bare_work_function_eV": 4.92}, "fit": "6 cells of Tc(10-11) on 4 of LaAlO₃(110), with [1-10-1] along [1-11], in 80.6 Å² and 212 atoms; the film is strained by +1.8% and −2.9% in the plane and +1.0% along its normal", "values": {"electron_barrier_eV": 0.97, "hole_barrier_eV": 3.9, "work_of_separation_J_per_m2": 1.89, "shortest_distance_across_A": 2.02, "interface_dipole_eV": 1.43}, "standard_errors": {}, "definitions": {"electron_barrier_eV": "The substrate's conduction edge less the Fermi level.", "hole_barrier_eV": "The Fermi level less the substrate's valence edge.", "work_of_separation_J_per_m2": "The energy to part the interface into two relaxed slabs, with the film still strained.", "shortest_distance_across_A": "The shortest distance between an atom of the substrate and one of the film.", "interface_dipole_eV": "How far joining raises the film's levels against the substrate's, from where a common vacuum level puts them."}, "search": ["the learned potential PET-MAD, with D3's dispersion, relaxed 32 placings, and has a work of separation of 2.24 J/m² for this one", "LaAlO₃ ends, before relaxing and in one cell of its face, in O, LaAlO at 1.3 Å, O₂ at 2.7 Å (the cut goes through a plane of O₂, and leaves it partly filled, with O)", "Tc ends, before relaxing and in one cell of its face, in Tc, Tc at 0.3 Å, Tc at 2.1 Å, Tc at 2.4 Å"], "other_endings": [], "bonding": "shortest distance across 2.02 Å (Tc–O, the film's atom first); contacts within 1.17 times their covalent radii and 0.7 Å of both atoms' shortest: Tc–O 11.2 per nm² at 2.02–2.36 Å, Tc–Al 1.2 per nm² at 2.83 Å, Tc–La 2.5 per nm² at 3.48–3.66 Å", "structure": {"cell_A": [[3.775, 5.338, 0.0], [-11.325, 5.338, 0.0], [0.0, 0.0, 44.8]], "symbols": "O La Al O O O La Al O O O La Al O O O La Al O O O La Al O O O La Al O O O La Al O O O La Al O O O La Al O O O La Al O O O La Al O O O La Al O O O La Al O O O La Al O O O La Al O O O La Al O O O La Al O O O La Al O O O La Al O O O La Al O O O La Al O O O La Al O O O La Al O O O La Al O O O La Al O O O La Al O O O La Al O O O La Al O O Tc Tc Tc Tc Tc Tc Tc Tc Tc Tc Tc Tc Tc Tc Tc Tc Tc Tc Tc Tc Tc Tc Tc Tc Tc Tc Tc Tc Tc Tc Tc Tc Tc Tc Tc Tc Tc Tc Tc Tc Tc Tc Tc Tc Tc Tc Tc Tc Tc Tc Tc Tc Tc Tc Tc Tc Tc Tc Tc Tc Tc Tc Tc Tc Tc Tc Tc Tc Tc Tc Tc Tc", "substrate_atoms": 140, "positions_from_the_learned_potential_A": [[-5.66, 9.66, 7.17], [-7.55, 10.61, 8.14], [-5.66, 8.16, 8.25], [-7.55, 7.87, 8.07], [-5.66, 6.62, 9.38], [-5.66, 9.23, 9.7], [-7.55, 7.99, 10.88], [-9.44, 5.34, 10.86], [0.0, 0.02, 10.86], [-5.66, 9.4, 12.27], [-5.66, 6.72, 12.15], [-7.55, 5.34, 13.53], [-5.66, 8.01, 13.53], [-7.55, 8.01, 13.53], [-5.66, 6.67, 14.87], [-5.66, 9.34, 14.87], [-7.55, 8.01, 16.2], [-5.66, 5.34, 16.2], [-7.55, 5.34, 16.2], [-5.66, 9.34, 17.54], [-5.66, 6.67, 17.54], [-7.55, 5.34, 18.87], [-5.66, 8.01, 18.87], [-7.55, 8.01, 18.87], [-5.67, 6.71, 20.26], [-5.67, 9.37, 20.18], [-7.55, 8.01, 21.5], [-5.64, 5.34, 21.56], [-7.54, 5.32, 21.58], [-5.69, 9.27, 22.77], [-5.66, 6.57, 23.01], [-7.55, 5.3, 24.21], [-5.69, 8.03, 24.1], [-7.56, 7.93, 24.12], [-5.64, 9.37, 25.34], [-5.66, 4.32, 7.17], [-7.55, 5.28, 8.14], [-5.66, 2.82, 8.25], [-3.77, 7.87, 8.07], [-1.89, 6.62, 9.38], [-5.66, 3.9, 9.7], [-3.78, 7.99, 10.88], [-5.66, 5.34, 10.86], [-7.55, 5.36, 10.86], [-5.66, 4.06, 12.27], [-1.89, 6.72, 12.15], [-3.77, 5.34, 13.53], [-1.89, 8.01, 13.53], [-3.77, 8.01, 13.53], [-1.89, 6.67, 14.87], [-5.66, 4.0, 14.87], [-3.77, 8.01, 16.2], [-1.89, 5.34, 16.2], [-3.77, 5.34, 16.2], [-5.66, 4.0, 17.54], [-1.89, 6.67, 17.54], [-3.77, 5.34, 18.87], [-1.89, 8.01, 18.87], [-3.77, 8.01, 18.87], [-1.87, 6.71, 20.27], [-5.65, 4.02, 20.2], [-3.76, 8.02, 21.51], [-1.89, 5.32, 21.53], [-3.76, 5.4, 21.53], [-5.54, 3.93, 22.83], [-1.8, 6.59, 23.06], [-3.72, 5.36, 24.18], [-5.66, 2.75, 24.28], [-3.75, 7.99, 24.07], [-5.7, 4.3, 25.41], [1.89, 4.32, 7.17], [0.0, 5.28, 8.14], [1.89, 2.82, 8.25], [0.0, 2.53, 8.07], [-9.44, 6.62, 9.38], [1.89, 3.9, 9.7], [-0.0, 2.65, 10.88], [1.89, 5.34, 10.86], [0.0, 5.36, 10.86], [1.89, 4.06, 12.27], [-9.44, 6.72, 12.15], [0.0, 0.0, 13.53], [-9.44, 8.01, 13.53], [0.0, 2.67, 13.53], [-9.44, 6.67, 14.87], [1.89, 4.0, 14.87], [0.0, 2.67, 16.2], [-9.44, 5.34, 16.2], [0.0, 0.0, 16.2], [1.89, 4.0, 17.54], [-9.44, 6.67, 17.54], [0.0, 0.0, 18.87], [-9.44, 8.01, 18.87], [0.0, 2.67, 18.87], [-9.43, 6.7, 20.27], [1.89, 4.02, 20.21], [-0.01, 2.65, 21.51], [-9.45, 5.32, 21.55], [-0.02, 0.03, 21.56], [1.89, 3.95, 22.84], [-9.46, 6.55, 23.02], [3.75, 5.31, 24.27], [-9.42, 8.0, 24.15], [-0.0, 2.6, 24.11], [1.87, 3.97, 25.53], [-1.89, 4.32, 7.17], [-3.77, 5.28, 8.14], [-1.89, 2.82, 8.25], [-3.77, 2.53, 8.07], [-1.89, 1.28, 9.38], [-1.89, 3.9, 9.7], [-3.78, 2.65, 10.88], [-1.89, 5.34, 10.86], [-3.77, 5.36, 10.86], [-1.89, 4.06, 12.27], [-1.89, 1.38, 12.15], [0.0, 5.34, 13.53], [-1.89, 2.67, 13.53], [-3.77, 2.67, 13.53], [-1.89, 1.33, 14.87], [-1.89, 4.0, 14.87], [-3.77, 2.67, 16.2], [1.89, 5.34, 16.2], [0.0, 5.34, 16.2], [-1.89, 4.0, 17.54], [-1.89, 1.33, 17.54], [0.0, 5.34, 18.87], [-1.89, 2.67, 18.87], [-3.77, 2.67, 18.87], [-1.9, 1.37, 20.28], [-1.89, 4.04, 20.16], [-3.79, 2.66, 21.48], [1.88, 5.32, 21.56], [-0.01, 5.32, 21.55], [-1.97, 3.86, 22.72], [-1.95, 1.24, 23.08], [-0.04, 5.26, 24.16], [-1.88, 2.71, 24.2], [-3.78, 2.57, 24.53], [-1.88, 4.25, 25.15], [-8.16, 6.44, 37.63], [0.55, 2.17, 37.38], [-0.52, 0.35, 35.55], [-9.31, 6.45, 35.34], [0.25, 1.99, 33.5], [-8.56, 8.09, 33.16], [-9.73, 6.34, 31.43], [-0.93, 1.78, 31.03], [-8.95, 7.97, 29.24], [0.49, 0.71, 29.02], [-1.15, 1.67, 27.25], [1.27, 2.39, 26.88], [-2.49, 3.77, 37.63], [-5.11, 4.84, 37.38], [-6.18, 3.02, 35.55], [-3.65, 3.78, 35.34], [-5.42, 4.66, 33.5], [-2.9, 5.42, 33.16], [-4.03, 3.66, 31.38], [-6.55, 4.39, 31.04], [-3.3, 5.3, 29.23], [-5.12, 3.37, 28.95], [-6.89, 4.28, 27.29], [-4.64, 5.43, 26.94], [2.54, 3.77, 37.63], [-0.08, 4.84, 37.38], [-1.15, 3.02, 35.55], [1.38, 3.78, 35.34], [-0.38, 4.66, 33.5], [2.13, 5.42, 33.16], [1.0, 3.67, 31.4], [-1.52, 4.41, 31.04], [1.75, 5.35, 29.3], [-0.15, 3.43, 28.96], [-1.91, 4.32, 27.16], [0.72, 5.2, 27.02], [-3.12, 6.44, 37.63], [-5.74, 7.51, 37.38], [-6.81, 5.69, 35.55], [-4.28, 6.45, 35.34], [-6.05, 7.33, 33.5], [-3.53, 8.09, 33.16], [-4.67, 6.34, 31.43], [-7.21, 7.1, 31.06], [-3.91, 7.99, 29.24], [-5.81, 6.03, 29.07], [-7.46, 6.95, 27.28], [-5.11, 7.87, 26.81], [-1.87, 1.1, 37.63], [-4.48, 2.17, 37.38], [-1.78, 5.69, 35.55], [0.75, 6.45, 35.34], [-1.01, 7.33, 33.5], [-2.27, 2.75, 33.16], [0.35, 6.33, 31.42], [-2.17, 7.08, 31.04], [-2.66, 2.66, 29.13], [-0.8, 6.04, 28.97], [-2.5, 6.96, 27.23], [-3.83, 2.17, 26.69], [-7.53, 3.77, 37.63], [-10.15, 4.84, 37.38], [-7.44, 8.36, 35.55], [-4.91, 9.12, 35.34], [-6.67, 10.0, 33.5], [-7.93, 5.42, 33.16], [-5.29, 9.0, 31.41], [-7.81, 9.75, 31.06], [-8.34, 5.32, 29.3], [-6.41, 8.74, 28.99], [-8.19, 9.63, 27.3], [-9.45, 5.31, 26.95]], "relaxed_positions_A": [[-5.66, 9.66, 7.17], [-7.55, 10.61, 8.14], [-5.66, 8.16, 8.25], [-7.55, 7.87, 8.07], [-5.66, 6.62, 9.38], [-5.66, 9.23, 9.7], [-7.55, 7.99, 10.88], [-9.44, 5.34, 10.86], [0.0, 0.02, 10.86], [-5.66, 9.4, 12.27], [-5.66, 6.72, 12.15], [-7.55, 5.34, 13.53], [-5.66, 8.01, 13.53], [-7.55, 8.01, 13.53], [-5.66, 6.67, 14.87], [-5.66, 9.34, 14.87], [-7.55, 8.01, 16.2], [-5.66, 5.34, 16.2], [-7.55, 5.34, 16.2], [-5.66, 9.34, 17.54], [-5.66, 6.67, 17.54], [-7.55, 5.34, 18.87], [-5.66, 8.01, 18.87], [-7.55, 8.01, 18.87], [-5.67, 6.71, 20.26], [-5.67, 9.39, 20.16], [-7.54, 8.0, 21.53], [-5.64, 5.34, 21.56], [-7.53, 5.33, 21.56], [-5.68, 9.27, 22.76], [-5.66, 6.59, 22.99], [-7.52, 5.35, 24.26], [-5.66, 8.06, 24.12], [-7.56, 7.97, 24.1], [-5.61, 9.4, 25.37], [-5.66, 4.32, 7.17], [-7.55, 5.28, 8.14], [-5.66, 2.82, 8.25], [-3.77, 7.87, 8.07], [-1.89, 6.62, 9.38], [-5.66, 3.9, 9.7], [-3.78, 7.99, 10.88], [-5.66, 5.34, 10.86], [-7.55, 5.36, 10.86], [-5.66, 4.06, 12.27], [-1.89, 6.72, 12.15], [-3.77, 5.34, 13.53], [-1.89, 8.01, 13.53], [-3.77, 8.01, 13.53], [-1.89, 6.67, 14.87], [-5.66, 4.0, 14.87], [-3.77, 8.01, 16.2], [-1.89, 5.34, 16.2], [-3.77, 5.34, 16.2], [-5.66, 4.0, 17.54], [-1.89, 6.67, 17.54], [-3.77, 5.34, 18.87], [-1.89, 8.01, 18.87], [-3.77, 8.01, 18.87], [-1.87, 6.72, 20.25], [-5.65, 4.04, 20.18], [-3.75, 8.02, 21.55], [-1.89, 5.32, 21.53], [-3.76, 5.4, 21.51], [-5.53, 3.92, 22.82], [-1.82, 6.59, 23.04], [-3.72, 5.35, 24.2], [-5.66, 2.77, 24.29], [-3.74, 8.02, 24.07], [-5.7, 4.3, 25.43], [1.89, 4.32, 7.17], [0.0, 5.28, 8.14], [1.89, 2.82, 8.25], [0.0, 2.53, 8.07], [-9.44, 6.62, 9.38], [1.89, 3.9, 9.7], [-0.0, 2.65, 10.88], [1.89, 5.34, 10.86], [0.0, 5.36, 10.86], [1.89, 4.06, 12.27], [-9.44, 6.72, 12.15], [0.0, 0.0, 13.53], [-9.44, 8.01, 13.53], [0.0, 2.67, 13.53], [-9.44, 6.67, 14.87], [1.89, 4.0, 14.87], [0.0, 2.67, 16.2], [-9.44, 5.34, 16.2], [0.0, 0.0, 16.2], [1.89, 4.0, 17.54], [-9.44, 6.67, 17.54], [0.0, 0.0, 18.87], [-9.44, 8.01, 18.87], [0.0, 2.67, 18.87], [-9.43, 6.71, 20.26], [1.89, 4.03, 20.18], [-0.01, 2.64, 21.54], [-9.44, 5.33, 21.55], [-0.02, 0.03, 21.54], [1.87, 3.95, 22.83], [-9.45, 6.56, 23.01], [3.75, 5.3, 24.29], [-9.44, 8.02, 24.14], [-0.01, 2.6, 24.1], [1.87, 3.93, 25.54], [-1.89, 4.32, 7.17], [-3.77, 5.28, 8.14], [-1.89, 2.82, 8.25], [-3.77, 2.53, 8.07], [-1.89, 1.28, 9.38], [-1.89, 3.9, 9.7], [-3.78, 2.65, 10.88], [-1.89, 5.34, 10.86], [-3.77, 5.36, 10.86], [-1.89, 4.06, 12.27], [-1.89, 1.38, 12.15], [0.0, 5.34, 13.53], [-1.89, 2.67, 13.53], [-3.77, 2.67, 13.53], [-1.89, 1.33, 14.87], [-1.89, 4.0, 14.87], [-3.77, 2.67, 16.2], [1.89, 5.34, 16.2], [0.0, 5.34, 16.2], [-1.89, 4.0, 17.54], [-1.89, 1.33, 17.54], [0.0, 5.34, 18.87], [-1.89, 2.67, 18.87], [-3.77, 2.67, 18.87], [-1.9, 1.37, 20.26], [-1.89, 4.05, 20.14], [-3.79, 2.66, 21.52], [1.88, 5.33, 21.56], [-0.01, 5.32, 21.52], [-1.96, 3.88, 22.73], [-1.94, 1.25, 23.03], [-0.04, 5.29, 24.19], [-1.88, 2.72, 24.2], [-3.77, 2.57, 24.48], [-1.87, 4.22, 25.21], [-8.2, 6.46, 37.67], [0.51, 2.19, 37.43], [-0.56, 0.37, 35.6], [-9.35, 6.48, 35.38], [0.21, 2.02, 33.55], [-8.6, 8.11, 33.2], [-9.76, 6.33, 31.47], [-0.93, 1.8, 31.11], [-9.01, 7.96, 29.32], [0.46, 0.69, 29.09], [-1.17, 1.65, 27.33], [1.19, 2.42, 26.95], [-2.53, 3.79, 37.67], [-5.15, 4.86, 37.43], [-6.22, 3.04, 35.6], [-3.69, 3.81, 35.38], [-5.46, 4.69, 33.55], [-2.94, 5.44, 33.2], [-4.06, 3.66, 31.42], [-6.56, 4.4, 31.14], [-3.33, 5.32, 29.25], [-5.18, 3.38, 29.03], [-6.86, 4.22, 27.36], [-4.69, 5.47, 26.97], [2.5, 3.79, 37.67], [-0.12, 4.86, 37.43], [-1.19, 3.04, 35.6], [1.34, 3.81, 35.38], [-0.42, 4.69, 33.55], [2.09, 5.44, 33.2], [0.94, 3.68, 31.44], [-1.57, 4.44, 31.12], [1.7, 5.34, 29.33], [-0.16, 3.43, 29.06], [-1.87, 4.31, 27.22], [0.8, 5.18, 27.03], [-3.16, 6.46, 37.67], [-5.78, 7.53, 37.43], [-6.85, 5.71, 35.6], [-4.32, 6.48, 35.38], [-6.08, 7.35, 33.55], [-3.57, 8.11, 33.2], [-4.7, 6.33, 31.45], [-7.22, 7.1, 31.14], [-3.99, 7.97, 29.3], [-5.84, 6.02, 29.13], [-7.54, 6.93, 27.37], [-5.19, 7.87, 26.9], [-1.9, 1.12, 37.67], [-4.52, 2.19, 37.43], [-1.82, 5.71, 35.6], [0.71, 6.48, 35.38], [-1.05, 7.35, 33.55], [-2.31, 2.77, 33.2], [0.32, 6.33, 31.43], [-2.18, 7.09, 31.1], [-2.73, 2.66, 29.18], [-0.8, 6.04, 29.02], [-2.52, 6.97, 27.29], [-3.87, 2.14, 26.8], [-7.57, 3.79, 37.67], [-10.18, 4.86, 37.43], [-7.48, 8.38, 35.6], [-4.95, 9.14, 35.38], [-6.71, 10.02, 33.55], [-7.97, 5.44, 33.2], [-5.34, 9.0, 31.44], [-7.83, 9.76, 31.15], [-8.37, 5.31, 29.35], [-6.45, 8.75, 29.08], [-8.17, 9.57, 27.37], [-9.44, 5.34, 27.0]], "largest_force_eV_per_A": 0.056}, "notes_on_the_results": {"warnings": ["LaAlO₃'s bare levels, and so the dipole, are those of its partly filled plane, and may be far from a real surface's. So may the line-up, where the crystals hardly bond."]}, "run_times": ["structure search with the learned potential PET-MAD and D3 (212 atoms): 811 s on 16 vCPUs (AMD EPYC).", "r²SCAN+rVV10 potentials and edges of a bulk crystal in our DFT code (5 atoms): 4 s on 16 vCPUs (AMD EPYC).", "HSE06 band edges of a bulk crystal in our DFT code (5 atoms): 5 s on 16 vCPUs (AMD EPYC).", "r²SCAN+rVV10 relaxation of a slab in our DFT code, 3 runs (72 to 212 atoms): 132 to 1,658 s each on 16 vCPUs (AMD EPYC).", "r²SCAN+rVV10 single point of a slab in our DFT code (212 atoms): 536 s on 60 vCPUs (Intel Xeon).", "r²SCAN+rVV10 single point of a slab in our DFT code, 2 runs (72 to 140 atoms): 145 to 222 s each on 16 vCPUs (AMD EPYC, Intel Xeon)."]}